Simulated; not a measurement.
{"formula": "SbP3O9", "space_group": "C222_1", "property": "infrared spectrum", "method": {"name": "r²SCAN, from the harmonic vibrations at Γ and the Born charges", "program": "dft", "known_error": "In our tests of r²SCAN on 200 measured infrared and Raman lines of 41 crystals, half of the frequencies were within 1.6% and nine in ten within 7%, soft ones worst, but no intensity was compared with a measurement."}, "notes": ["By symmetry, the optical modes are 18A, seen in Raman spectra alone; and 20B1 + 19B2 + 18B3, seen in both Raman and infrared spectra.", "Only a few kinds of bond are examined in naming a mode's motion, so it may also stretch others.", "The lines are at their harmonic, transverse frequencies. Stability away from Γ wasn't calculated. Intensities are areas, averaged over directions and for a mole of the formula as it's written. A relative one has the largest as 100, and is null where symmetry forbids the line. Brackets give the direction of the field that is absorbed. Only the main shares of the kinetic energy are given.", "The values leave out spin–orbit coupling.", "The remaining notes are on the crystal's structure and ground state.", "The gap in r²SCAN is typically 20 to 30% too narrow, by our tests.", "With spin–orbit coupling a gap in r²SCAN is usually too narrow, so it needn't be nearer the real one than the gap without."], "caution": "Some of these results are doubtful; see the notes after them.", "structure": {"cell": {"a": 8.684, "b": 11.261, "c": 7.062}, "sites": [["Sb", "4a", 0.1589, 0, 0], ["P", "4a", 0.7316, 0, 0], ["P", "8c", 0.0174, 0.325, 0.4577], ["O", "4b", 0, 0.3778, 0.25], ["O", "8c", 0.0056, 0.1964, 0.0303], ["O", "8c", 0.119, 0.3942, 0.94], ["O", "8c", 0.1674, 0.3747, 0.5334], ["O", "8c", 0.1819, 0.0279, 0.6777]], "relaxed_in": "r²SCAN", "starting_structure": "a guess, made by putting other elements into another crystal's structure, and relaxing or resizing it with learned potentials"}, "values": {"infrared_active_lines": 57, "strongest_line_cm-1": 1090, "its_intensity_km_per_mol": 2145, "total_intensity_km_per_mol": 12056, "highest_polar_longitudinal_frequency_cm-1": 1362, "lines": [{"frequency_cm-1": 22, "symmetry": "B2 (∥ b)", "relative_intensity": 0, "raman_active": true, "kinetic_energy": "O 92%"}, {"frequency_cm-1": 33, "symmetry": "B1 (∥ c)", "relative_intensity": 0, "raman_active": true, "kinetic_energy": "O 84%"}, {"frequency_cm-1": 44, "symmetry": "B1 (∥ c)", "relative_intensity": 20, "raman_active": true, "kinetic_energy": "Sb 49%, O 39%"}, {"frequency_cm-1": 54, "symmetry": "B1 (∥ c)", "relative_intensity": 1, "raman_active": true, "kinetic_energy": "O 48%, Sb 39%"}, {"frequency_cm-1": 79, "symmetry": "B2 (∥ b)", "relative_intensity": 0, "raman_active": true, "kinetic_energy": "Sb 81%"}, {"frequency_cm-1": 84, "symmetry": "B1 (∥ c)", "relative_intensity": 1, "raman_active": true, "kinetic_energy": "O 57%, Sb 23%, P 21%"}, {"frequency_cm-1": 96, "symmetry": "B3 (∥ a)", "relative_intensity": 0, "raman_active": true, "kinetic_energy": "O 66%, P 34%"}, {"frequency_cm-1": 97, "symmetry": "A", "relative_intensity": null, "raman_active": true, "kinetic_energy": "O 44%, Sb 34%, P 21%"}, {"frequency_cm-1": 111, "symmetry": "B2 (∥ b)", "relative_intensity": 0, "raman_active": true, "kinetic_energy": "O 58%, Sb 22%, P 20%"}, {"frequency_cm-1": 130, "symmetry": "A", "relative_intensity": null, "raman_active": true, "kinetic_energy": "O 49%, Sb 30%, P 21%"}, {"frequency_cm-1": 133, "symmetry": "B2 (∥ b)", "relative_intensity": 3, "raman_active": true, "kinetic_energy": "O 76%, P 15%"}, {"frequency_cm-1": 141, "symmetry": "B1 (∥ c)", "relative_intensity": 0, "raman_active": true, "kinetic_energy": "O 66%, P 18%, Sb 17%"}, {"frequency_cm-1": 145, "symmetry": "B3 (∥ a)", "relative_intensity": 4, "raman_active": true, "kinetic_energy": "O 65%, Sb 28%"}, {"frequency_cm-1": 151, "symmetry": "A", "relative_intensity": null, "raman_active": true, "kinetic_energy": "O 76%"}, {"frequency_cm-1": 160, "symmetry": "B2 (∥ b)", "relative_intensity": 9, "raman_active": true, "kinetic_energy": "O 53%, Sb 34%"}, {"frequency_cm-1": 162, "symmetry": "B1 (∥ c)", "relative_intensity": 2, "raman_active": true, "kinetic_energy": "O 71%, P 21%"}, {"frequency_cm-1": 175, "symmetry": "B3 (∥ a)", "relative_intensity": 2, "raman_active": true, "kinetic_energy": "O 72%, Sb 16%"}, {"frequency_cm-1": 177, "symmetry": "B2 (∥ b)", "relative_intensity": 3, "raman_active": true, "kinetic_energy": "O 82%"}, {"frequency_cm-1": 182, "symmetry": "B1 (∥ c)", "relative_intensity": 0, "raman_active": true, "kinetic_energy": "O 76%, Sb 21%"}, {"frequency_cm-1": 207, "symmetry": "A", "relative_intensity": null, "raman_active": true, "kinetic_energy": "O 88%"}, {"frequency_cm-1": 224, "symmetry": "B3 (∥ a)", "relative_intensity": 14, "raman_active": true, "kinetic_energy": "O 81%, Sb 16%"}, {"frequency_cm-1": 231, "symmetry": "A", "relative_intensity": null, "raman_active": true, "kinetic_energy": "O 81%, P 16%"}, {"frequency_cm-1": 258, "symmetry": "B3 (∥ a)", "relative_intensity": 0, "raman_active": true, "kinetic_energy": "O 95%"}, {"frequency_cm-1": 259, "symmetry": "B2 (∥ b)", "relative_intensity": 0, "raman_active": true, "kinetic_energy": "O 78%, P 21%"}, {"frequency_cm-1": 263, "symmetry": "B1 (∥ c)", "relative_intensity": 0, "raman_active": true, "kinetic_energy": "O 91%"}, {"frequency_cm-1": 282, "symmetry": "B3 (∥ a)", "relative_intensity": 2, "raman_active": true, "kinetic_energy": "O 73%, P 24%"}, {"frequency_cm-1": 286, "symmetry": "A", "relative_intensity": null, "raman_active": true, "kinetic_energy": "O 85%"}, {"frequency_cm-1": 318, "symmetry": "B3 (∥ a)", "relative_intensity": 0, "raman_active": true, "kinetic_energy": "O 90%"}, {"frequency_cm-1": 323, "symmetry": "B1 (∥ c)", "relative_intensity": 5, "raman_active": true, "kinetic_energy": "O 87%"}, {"frequency_cm-1": 340, "symmetry": "A", "relative_intensity": null, "raman_active": true, "kinetic_energy": "O 88%"}, {"frequency_cm-1": 340, "symmetry": "B2 (∥ b)", "relative_intensity": 0, "raman_active": true, "kinetic_energy": "O 90%"}, {"frequency_cm-1": 347, "symmetry": "B3 (∥ a)", "relative_intensity": 0, "raman_active": true, "kinetic_energy": "O 90%"}, {"frequency_cm-1": 355, "symmetry": "A", "relative_intensity": null, "raman_active": true, "kinetic_energy": "O 91%"}, {"frequency_cm-1": 361, "symmetry": "B2 (∥ b)", "relative_intensity": 0, "raman_active": true, "kinetic_energy": "O 89%"}, {"frequency_cm-1": 382, "symmetry": "B1 (∥ c)", "relative_intensity": 0, "raman_active": true, "kinetic_energy": "O 83%, P 17%"}, {"frequency_cm-1": 396, "symmetry": "B2 (∥ b)", "relative_intensity": 0, "raman_active": true, "kinetic_energy": "O 86%"}, {"frequency_cm-1": 422, "symmetry": "A", "relative_intensity": null, "raman_active": true, "kinetic_energy": "O 95%"}, {"frequency_cm-1": 441, "symmetry": "B1 (∥ c)", "relative_intensity": 5, "raman_active": true, "kinetic_energy": "O 58%, P 41%"}, {"frequency_cm-1": 456, "symmetry": "B1 (∥ c)", "relative_intensity": 0, "raman_active": true, "kinetic_energy": "O 58%, P 41%"}, {"frequency_cm-1": 458, "symmetry": "B3 (∥ a)", "relative_intensity": 13, "raman_active": true, "kinetic_energy": "O 69%, P 31%"}, {"frequency_cm-1": 463, "symmetry": "B2 (∥ b)", "relative_intensity": 21, "raman_active": true, "kinetic_energy": "O 57%, P 42%"}, {"frequency_cm-1": 478, "symmetry": "B3 (∥ a)", "relative_intensity": 0, "raman_active": true, "kinetic_energy": "O 83%, P 16%"}, {"frequency_cm-1": 480, "symmetry": "B1 (∥ c)", "relative_intensity": 10, "raman_active": true, "kinetic_energy": "O 74%, P 25%"}, {"frequency_cm-1": 484, "symmetry": "A", "relative_intensity": null, "raman_active": true, "kinetic_energy": "O 68%, P 31%"}, {"frequency_cm-1": 508, "symmetry": "A", "relative_intensity": null, "raman_active": true, "kinetic_energy": "O 81%, P 19%"}, {"frequency_cm-1": 526, "symmetry": "B2 (∥ b)", "relative_intensity": 0, "raman_active": true, "kinetic_energy": "O 64%, P 36%"}, {"frequency_cm-1": 527, "symmetry": "B3 (∥ a)", "relative_intensity": 7, "raman_active": true, "kinetic_energy": "O 71%, P 27%"}, {"frequency_cm-1": 554, "symmetry": "B2 (∥ b)", "relative_intensity": 1, "raman_active": true, "kinetic_energy": "O 76%, P 23%"}, {"frequency_cm-1": 559, "symmetry": "A", "relative_intensity": null, "raman_active": true, "kinetic_energy": "O 71%, P 28%"}, {"frequency_cm-1": 560, "symmetry": "B3 (∥ a)", "relative_intensity": 0, "raman_active": true, "kinetic_energy": "O 74%, P 25%"}, {"frequency_cm-1": 583, "symmetry": "B1 (∥ c)", "relative_intensity": 5, "raman_active": true, "kinetic_energy": "O 72%, P 27%"}, {"frequency_cm-1": 676, "symmetry": "B3 (∥ a)", "relative_intensity": 0, "raman_active": true, "kinetic_energy": "P 50%, O 50%"}, {"frequency_cm-1": 677, "symmetry": "A", "relative_intensity": null, "raman_active": true, "kinetic_energy": "O 55%, P 45%"}, {"frequency_cm-1": 702, "symmetry": "B2 (∥ b)", "relative_intensity": 0, "raman_active": true, "kinetic_energy": "P 51%, O 49%"}, {"frequency_cm-1": 762, "symmetry": "A", "relative_intensity": null, "raman_active": true, "kinetic_energy": "P 59%, O 41%"}, {"frequency_cm-1": 762, "symmetry": "B1 (∥ c)", "relative_intensity": 11, "raman_active": true, "kinetic_energy": "P 59%, O 41%", "motion": "stretches P–O"}, {"frequency_cm-1": 825, "symmetry": "B2 (∥ b)", "relative_intensity": 6, "raman_active": true, "kinetic_energy": "P 65%, O 35%", "motion": "stretches P–O"}, {"frequency_cm-1": 935, "symmetry": "B1 (∥ c)", "relative_intensity": 24, "raman_active": true, "kinetic_energy": "O 87%", "motion": "stretches P–O"}, {"frequency_cm-1": 967, "symmetry": "B2 (∥ b)", "relative_intensity": 18, "raman_active": true, "kinetic_energy": "O 79%, P 21%", "motion": "stretches P–O"}, {"frequency_cm-1": 982, "symmetry": "B3 (∥ a)", "relative_intensity": 13, "raman_active": true, "kinetic_energy": "O 79%, P 21%", "motion": "stretches P–O"}, {"frequency_cm-1": 1004, "symmetry": "A", "relative_intensity": null, "raman_active": true, "kinetic_energy": "O 71%, P 29%", "motion": "stretches P–O"}, {"frequency_cm-1": 1022, "symmetry": "B1 (∥ c)", "relative_intensity": 19, "raman_active": true, "kinetic_energy": "O 68%, P 32%", "motion": "stretches P–O"}, {"frequency_cm-1": 1064, "symmetry": "B3 (∥ a)", "relative_intensity": 16, "raman_active": true, "kinetic_energy": "O 95%", "motion": "stretches P–O"}, {"frequency_cm-1": 1064, "symmetry": "A", "relative_intensity": null, "raman_active": true, "kinetic_energy": "O 91%", "motion": "stretches P–O"}, {"frequency_cm-1": 1084, "symmetry": "B1 (∥ c)", "relative_intensity": 3, "raman_active": true, "kinetic_energy": "O 92%", "motion": "stretches P–O"}, {"frequency_cm-1": 1089, "symmetry": "B2 (∥ b)", "relative_intensity": 30, "raman_active": true, "kinetic_energy": "O 75%, P 25%", "motion": "stretches P–O"}, {"frequency_cm-1": 1090, "symmetry": "B3 (∥ a)", "relative_intensity": 100, "raman_active": true, "kinetic_energy": "O 70%, P 30%", "motion": "stretches P–O"}, {"frequency_cm-1": 1108, "symmetry": "B3 (∥ a)", "relative_intensity": 0, "raman_active": true, "kinetic_energy": "O 79%, P 21%", "motion": "stretches P–O"}, {"frequency_cm-1": 1128, "symmetry": "A", "relative_intensity": null, "raman_active": true, "kinetic_energy": "O 68%, P 32%", "motion": "stretches P–O"}, {"frequency_cm-1": 1163, "symmetry": "B1 (∥ c)", "relative_intensity": 86, "raman_active": true, "kinetic_energy": "O 51%, P 49%", "motion": "stretches P–O"}, {"frequency_cm-1": 1166, "symmetry": "B2 (∥ b)", "relative_intensity": 0, "raman_active": true, "kinetic_energy": "P 50%, O 50%", "motion": "stretches P–O"}, {"frequency_cm-1": 1257, "symmetry": "B1 (∥ c)", "relative_intensity": 0, "raman_active": true, "kinetic_energy": "O 57%, P 43%", "motion": "stretches P–O"}, {"frequency_cm-1": 1260, "symmetry": "B3 (∥ a)", "relative_intensity": 13, "raman_active": true, "kinetic_energy": "O 58%, P 42%", "motion": "stretches P–O"}, {"frequency_cm-1": 1275, "symmetry": "B2 (∥ b)", "relative_intensity": 89, "raman_active": true, "kinetic_energy": "O 57%, P 43%", "motion": "stretches P–O"}, {"frequency_cm-1": 1285, "symmetry": "A", "relative_intensity": null, "raman_active": true, "kinetic_energy": "O 58%, P 42%", "motion": "stretches P–O"}]}, "ground_state": {"method": "r²SCAN", "program": "dft", "energy_above_hull_meV_per_atom": 9, "magnetic_order": "none"}, "notes_on_the_results": {"notes": ["The second strongest line, at 1275 cm⁻¹, is 89% as strong as the strongest, so a small error could make them change places.", "The Born charges, as means over directions and each element's atoms, are 4.89 for Sb, 3.77 for P and −1.80 for O. A line's dipole needn't follow from the mean Born charges, since their principal values run from −3.77 to −0.85 for O.", "The polar mode at 44 cm⁻¹ is so soft that a small error in the forces would move it far.", "The lowest vibration at Γ, at 22 cm⁻¹, is too near zero to tell whether the crystal would distort.", "The stiffness against its softest strain is too small, or too uncertain, to tell whether the structure is mechanically stable.", "The remaining notes are on the crystal's structure and ground state.", "An estimate puts this formula's other structure higher. It rests on a stored DFT result in the DFT code's r²SCAN+rVV10, shifted by a fit to the scale of the DFT code's r²SCAN. Only the shift depends on a structure that a learned potential relaxed."]}, "run_times": {"this_property": ["r²SCAN DFPT Γ-point phonons, permittivity and Born charges with their ground state (26 atoms, 32 k-points, further k-points of its own for the field's response): 86 s on 16 vCPUs (Intel Xeon)."]}}